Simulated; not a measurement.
{"series": "Paramagnetic pairs with C on a site of Si in β-Si₃N₄, at the charge 0", "what_changes": "its partner (a small v is a vacancy)", "about": "These values are gathered from the members' own records, and the series may have further members that aren't given here. A pair of members is compared in the methods that have both. The methods disagree on it if two put it in opposite orders, each by more than any stated margin, and it's otherwise too close to tell if one is within that margin. Signs are counted likewise. A percentage is null where the mean size is within the margin. Agreement between methods doesn't show that they're right.", "quantities": [{"quantity": "the principal hyperfine coupling of ¹⁴N, for the shell and along the axis where it's largest in HSE06, in MHz", "methods_and_checks": ["These are calculated by DFT in VASP, in HSE06, a dielectric-dependent PBE0, r²SCAN and PBEsol, all at HSE06's static structure, with no spin–orbit coupling. Even in the hybrids, a small isotropic part can be off by tens of per cent or more for that reason, as each record's tests on radicals show. Each cell has one k-point. For the same spin density a coupling goes as 1/S. Against measured couplings, HSE06's median error in size was 7% for nuclei other than transition-metal guests' own, which passed our check, and 39% for those, which missed it: d³ and d⁵ ions were too small, and the d⁷ and d⁸ ions of Co, Ni and Cu too large."], "members": [{"member": "Al_Si, S = 1/2", "HSE06": 97.4, "DD-PBE0": 97.2, "r²SCAN": 117.0, "PBEsol": 76.8}, {"member": "B_Si, S = 1/2", "HSE06": 98.8, "DD-PBE0": 98.6, "r²SCAN": 120.0, "PBEsol": 78.6}, {"member": "C_N, S = 1/2", "note": "on site 1 of N's 2 kinds (3 Si at a mean 1.73 Å in the crystal)", "HSE06": 13.7, "DD-PBE0": 13.7, "r²SCAN": 14.4, "PBEsol": 13.3}, {"member": "H_i, S = 1/2", "note": "never the lowest charge", "HSE06": 13.4, "DD-PBE0": 13.3, "r²SCAN": 17.1, "PBEsol": 14.9}, {"member": "O_N, S = 1/2", "note": "on site 1 of N's 2 kinds (3 Si at a mean 1.73 Å in the crystal)", "HSE06": 10.6, "DD-PBE0": 10.5, "r²SCAN": 14.0, "PBEsol": 13.0}, {"member": "P_Si, S = 1/2", "HSE06": 17.1, "DD-PBE0": 17.1, "r²SCAN": 18.1, "PBEsol": 16.5}, {"member": "v_N, S = 1/2", "note": "on site 1 of N's 2 kinds (3 Si at a mean 1.73 Å in the crystal)", "HSE06": 29.1, "DD-PBE0": 28.9, "r²SCAN": 32.4, "PBEsol": 28.9}, {"member": "v_Si, S = 1", "note": "another state is close", "HSE06": 56.7, "DD-PBE0": 56.7, "r²SCAN": 63.8, "PBEsol": 41.8}], "agreement": {"margin": 1.0, "all methods": {"on_each_member's_sign": {"agree": 8, "disagree": 0}, "on_each_pair's_order": {"agree": 25, "disagree": 0, "too_close_to_tell": 3}}, "DD-PBE0 against HSE06": {"on_each_member's_sign": {"agree": 8, "disagree": 0}, "on_each_pair's_order": {"agree": 27, "disagree": 0, "too_close_to_tell": 1}, "mean_difference": -0.1, "mean_absolute_difference_as_percent_of_the_mean_size": 0.2, "mean_absolute_difference_in_changes_between_members_as_percent_of_their_mean_size": 0.3}, "r²SCAN against HSE06": {"on_each_member's_sign": {"agree": 8, "disagree": 0}, "on_each_pair's_order": {"agree": 25, "disagree": 0, "too_close_to_tell": 3}, "mean_difference": 7.5, "mean_absolute_difference_as_percent_of_the_mean_size": 17.8, "mean_absolute_difference_in_changes_between_members_as_percent_of_their_mean_size": 21.1}, "PBEsol against HSE06": {"on_each_member's_sign": {"agree": 8, "disagree": 0}, "on_each_pair's_order": {"agree": 26, "disagree": 0, "too_close_to_tell": 2}, "mean_difference": -6.63, "mean_absolute_difference_as_percent_of_the_mean_size": 18.1, "mean_absolute_difference_in_changes_between_members_as_percent_of_their_mean_size": 26.6}}}, {"quantity": "the principal hyperfine coupling of ²⁹Si, for the shell and along the axis where it's largest in HSE06, in MHz", "methods_and_checks": ["These are calculated by DFT in VASP, in HSE06, a dielectric-dependent PBE0, r²SCAN and PBEsol, all at HSE06's static structure, with no spin–orbit coupling. Even in the hybrids, a small isotropic part can be off by tens of per cent or more for that reason, as each record's tests on radicals show. Each cell has one k-point. For the same spin density a coupling goes as 1/S. Against measured couplings, HSE06's median error in size was 7% for nuclei other than transition-metal guests' own, which passed our check, and 39% for those, which missed it: d³ and d⁵ ions were too small, and the d⁷ and d⁸ ions of Co, Ni and Cu too large."], "members": [{"member": "Al_Si, S = 1/2", "HSE06": 32.5, "DD-PBE0": 32.4, "r²SCAN": 32.3, "PBEsol": 25.7}, {"member": "B_Si, S = 1/2", "HSE06": 33.5, "DD-PBE0": 33.4, "r²SCAN": 33.5, "PBEsol": 26.8}, {"member": "C_N, S = 1/2", "note": "on site 1 of N's 2 kinds (3 Si at a mean 1.73 Å in the crystal)", "HSE06": 46.0, "DD-PBE0": 46.0, "r²SCAN": 46.1, "PBEsol": 36.8}, {"member": "H_i, S = 1/2", "note": "never the lowest charge", "HSE06": -42.1, "DD-PBE0": -41.8, "r²SCAN": -48.1, "PBEsol": -52.6}, {"member": "O_N, S = 1/2", "note": "on site 1 of N's 2 kinds (3 Si at a mean 1.73 Å in the crystal)", "HSE06": -49.7, "DD-PBE0": -49.4, "r²SCAN": -56.3, "PBEsol": -63.2}, {"member": "P_Si, S = 1/2", "HSE06": -81.0, "DD-PBE0": -81.1, "r²SCAN": -85.2, "PBEsol": -93.3}, {"member": "v_N, S = 1/2", "note": "on site 1 of N's 2 kinds (3 Si at a mean 1.73 Å in the crystal)", "HSE06": -46.2, "DD-PBE0": -46.2, "r²SCAN": -49.6, "PBEsol": -53.7}, {"member": "v_Si, S = 1", "note": "another state is close", "HSE06": 17.0, "DD-PBE0": 17.0, "r²SCAN": 16.3, "PBEsol": 12.0}], "agreement": {"margin": 1.0, "all methods": {"on_each_member's_sign": {"agree": 8, "disagree": 0}, "on_each_pair's_order": {"agree": 27, "disagree": 0, "too_close_to_tell": 1}}, "DD-PBE0 against HSE06": {"on_each_member's_sign": {"agree": 8, "disagree": 0}, "on_each_pair's_order": {"agree": 27, "disagree": 0, "too_close_to_tell": 1}, "mean_difference": 0.0375, "mean_absolute_difference_as_percent_of_the_mean_size": 0.3, "mean_absolute_difference_in_changes_between_members_as_percent_of_their_mean_size": 0.3}, "r²SCAN against HSE06": {"on_each_member's_sign": {"agree": 8, "disagree": 0}, "on_each_pair's_order": {"agree": 27, "disagree": 0, "too_close_to_tell": 1}, "mean_difference": -2.62, "mean_absolute_difference_as_percent_of_the_mean_size": 6.1, "mean_absolute_difference_in_changes_between_members_as_percent_of_their_mean_size": 5.7}, "PBEsol against HSE06": {"on_each_member's_sign": {"agree": 8, "disagree": 0}, "on_each_pair's_order": {"agree": 27, "disagree": 0, "too_close_to_tell": 1}, "mean_difference": -8.94, "mean_absolute_difference_as_percent_of_the_mean_size": 20.5, "mean_absolute_difference_in_changes_between_members_as_percent_of_their_mean_size": 6.3}}}]}